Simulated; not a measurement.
{"material": "I4/mmm WSi₂(110) on R-3 ZnTiO₃(0001)", "family": "metals on semiconductors and insulators", "design": {"substrate": "ZnTiO3", "film": "WSi2", "fit": 1}, "method": "One abrupt interface between two stoichiometric slabs in vacuum, at 0 K, with the film strained to the substrate. Indices are on the axes of each space group's standard setting. Each crystal was relaxed beforehand in r²SCAN+rVV10 in VASP. The learned potential PET-MAD ranked its faces and endings, and with D3 chose the arrangement, and but for magnetic metals and some other magnets set the film's thinning and inner displacements and each slab's far face, which DFT holds as they are. r²SCAN+rVV10 in our DFT code (PAW, 480 eV, dipole correction) relaxed up to 6 Å on each side of the interface, and the same atoms of each slab alone, for up to three pairs of endings. The values are those of the pair with the highest work of separation less the cost of its two cuts, which is the potential's less what the bare slabs gain in DFT. Band edges are those of the unstrained bulk crystals in HSE06, plus any spin–orbit shift from r²SCAN in VASP, lined up by the atoms' potentials in each slab's middle, and followed to the interface along any field there.", "check_against_measurements": {"summary": "The barriers were compared with published measurements on 249 pairs, whatever face was measured and with a pair's two barriers related by its measured gap, and were 0.45 eV off for electrons and 0.53 for holes (root mean square), with the largest misses on wide gaps. Their differences between two substrates under one metal beat predicting none, though for electrons only narrowly without the gaps of over 5 eV, but those between two metals on one substrate didn't: they were 0.44 eV off against 0.38, though 70% of those measured at 0.2 eV or more had the right sign. The works were compared with those of 62 pairs, mostly from liquid drops on ceramics or glass and then raised by 28% (the median by which the solid metals' calculated surface energies exceed their liquids' measured surface tensions), and were 0.76 J/m² too high on average, most of all on nitrides, SiC and diamond, and their differences were worse than predicting none (1.04 against 0.54 J/m²). The dipole is unchecked. Where two metals' barriers were calculated to differ by 0.65 eV or more, the measured difference was typically a third of that, so a ranking of metals is the calculation's, and may not hold in real contacts. The 25 electron barriers that were calculated at 0.6 eV or less, with 1.5 eV or more for holes, were 0.5 eV too low on average. About a fifth of the library was added after this comparison: most of its magnets, ordered alloys and semimetals, every crystal of over 24 atoms, and those with Pr, Nd or a noble gas. Eleven electron barriers with those metals, seven of them Cr's, were then 0.77 eV off, or 0.43 without Cr on BN, which was 2.2 eV too low. Three more were stopped unfinished.", "properties": {"electron barrier": {"bar": "missed, with an error in a change of substrate of 0.63 eV, against a bar of 0.40 and 1.31 for predicting no change", "least_change_taken_as_resolved": "0.65 eV"}, "hole barrier": {"bar": "missed, with an error in a change of substrate of 0.80 eV, against a bar of 0.40 and 1.71 for predicting no change", "least_change_taken_as_resolved": "0.8 eV"}}, "failed": {"a barrier's change between two metals on one substrate": "an error of 0.44 eV, against a bar of 0.40 and 0.38 for predicting no change", "work of separation": "an error in a change of 1.04 J/m², against a bar of 0.45 and 0.54 for predicting no change"}}, "known_limit": "Against measurements of liquid metals on crystals with a gap, this method's works of separation did worse than predicting no change. They are those of ideal, clean faces, and can be many times the measured ones, above all on diamond, SiC and nitrides. Our DFT code often warns that a k-mesh, which is shifted off Γ, lacks the crystal's symmetry. For 107 bulk crystals with that warning, the HSE06 gaps were within 0.1 eV of VASP's. Its effect on the slabs is untested.", "warnings": ["Nothing tests how far the two crystals would react in time, or whether this interface could be grown. Other faces, endings or oxygen contents can give very different values."], "substrate": {"formula": "ZnTiO3", "space_group": "R-3", "lattice_lengths_A": [5.069, 5.069, 13.822], "face": "(0001)", "cells_in_the_ending": 1, "outer_planes_before_relaxing": "Zn, O₃ at 0.8 Å, Ti at 1.6 Å, Ti at 2.2 Å", "on_the_relaxed_bare_face": "each element's outermost atom lies at a depth of 0.0 Å for Zn, 0.2 Å for O and 1.1 Å for Ti", "hse06_gap_eV": 4.76, "r2scan_rvv10_gap_without_spin_orbit_coupling_eV": 3.45, "spin_orbit_coupling_included": true, "bare_ionisation_energy_eV": 7.42, "bare_electron_affinity_eV": 2.66}, "film": {"formula": "WSi2", "space_group": "I4/mmm", "lattice_lengths_A": [3.204, 3.204, 7.795], "face": "(110)", "cells_in_the_ending": 1, "outer_planes_before_relaxing": "WSi₂, WSi₂ at 2.3 Å", "on_the_relaxed_bare_face": "each element's outermost atom lies at a depth of 0.0 Å for Si and 0.2 Å for W", "note": "The lattice lengths are the unstrained crystal's, and the bare levels the strained film's.", "bare_work_function_eV": 4.31}, "fit": "4 cells of WSi₂(110) on 3 of ZnTiO₃(0001), with [1-1-1] along [10-10], in 66.8 Å² and 192 atoms; the film is strained by −2.5% and −3.1% in the plane and +0.7% along its normal", "values": {"electron_barrier_eV": 1.49, "hole_barrier_eV": 3.27, "work_of_separation_J_per_m2": 1.02, "shortest_distance_across_A": 2.41, "interface_dipole_eV": 0.16}, "standard_errors": {}, "definitions": {"electron_barrier_eV": "The substrate's conduction edge less the Fermi level.", "hole_barrier_eV": "The Fermi level less the substrate's valence edge.", "work_of_separation_J_per_m2": "The energy to part the interface into two relaxed slabs, with the film still strained.", "shortest_distance_across_A": "The shortest distance between an atom of the substrate and one of the film.", "interface_dipole_eV": "How far joining raises the film's levels against the substrate's, from where a common vacuum level puts them."}, "search": ["the learned potential PET-MAD, with D3's dispersion, relaxed 32 placings, and has a work of separation of 1.27 J/m² for this one", "ZnTiO₃ ends, before relaxing and in one cell of its face, in Zn, O₃ at 0.8 Å, Ti at 1.6 Å, Ti at 2.2 Å", "WSi₂ ends, before relaxing and in one cell of its face, in WSi₂, WSi₂ at 2.3 Å"], "other_endings": [], "bonding": "shortest distance across 2.41 Å (Si–Zn, the film's atom first); contacts within 1.17 times their covalent radii and 0.7 Å of both atoms' shortest: Si–Zn 3.0 per nm² at 2.41–2.55 Å, W–O 3.0 per nm² at 2.50–2.66 Å, W–Zn 1.5 per nm² at 2.51 Å", "structure": {"cell_A": [[0.0, 8.78, 0.0], [-7.604, -4.39, 0.0], [0.0, 0.0, 44.8]], "symbols": "Zn O O O Ti Ti O O O Zn Zn O O O Ti Ti O O O Zn Zn O O O Ti Ti O O O Zn Zn O O O Ti Ti O O O Zn Zn O O O Ti Ti O O O Zn Zn O O O Ti Ti O O O Zn Zn O O O Ti Ti O O O Zn Zn O O O Ti Ti O O O Zn Zn O O O Ti Ti O O O Zn Zn O O O Ti Ti O O O Zn Zn O O O Ti Ti O O O Zn Zn O O O Ti Ti O O O Zn W Si Si W Si Si W Si Si W Si Si W Si Si W Si Si W Si Si W Si Si W Si Si W Si Si W Si Si W Si Si W Si Si W Si Si W Si Si W Si Si W Si Si W Si Si W Si Si W Si Si W Si Si W Si Si W Si Si W Si Si", "substrate_atoms": 120, "positions_from_the_learned_potential_A": [[-5.07, -0.0, 7.18], [-1.86, 0.05, 7.41], [-1.65, 2.76, 7.41], [-4.1, 1.58, 7.41], [-5.07, 2.92, 8.24], [-2.54, 1.46, 8.72], [-5.79, 4.33, 9.59], [-5.93, 1.6, 9.59], [-3.49, 2.84, 9.59], [-5.07, -0.0, 10.45], [-5.07, 2.93, 11.17], [-1.83, 3.0, 12.01], [-4.22, 1.3, 12.01], [-1.55, 0.09, 12.01], [-2.53, 1.46, 12.83], [-5.07, -0.0, 13.39], [-3.23, 2.85, 14.21], [-3.39, 0.16, 14.21], [-0.98, 1.38, 14.21], [-5.07, 2.93, 15.04], [-2.53, 1.46, 15.79], [-4.37, 1.54, 16.62], [-4.22, 4.23, 16.62], [-6.62, 3.01, 16.62], [-5.07, -0.0, 17.44], [-5.07, 2.93, 18.0], [-5.77, 1.39, 18.81], [-3.39, 3.09, 18.81], [-6.05, 4.3, 18.81], [-2.55, 1.47, 19.6], [-5.08, -0.01, 20.39], [-1.82, 0.08, 21.16], [-1.71, 2.84, 21.3], [-4.11, 1.59, 21.24], [-5.19, 2.94, 22.07], [-2.57, 1.55, 22.54], [-5.79, 4.34, 23.29], [-5.99, 1.65, 23.32], [-3.52, 2.69, 23.7], [-5.07, 0.07, 23.89], [-0.0, -0.0, 7.18], [-4.39, 4.44, 7.41], [-4.19, -1.63, 7.41], [-6.64, -2.81, 7.41], [-0.0, 2.92, 8.24], [-5.07, 5.85, 8.72], [-0.72, 4.33, 9.59], [-0.86, 1.6, 9.59], [-6.03, -1.55, 9.59], [-0.0, 8.78, 10.45], [-0.0, 2.93, 11.17], [-4.37, -1.39, 12.01], [-6.75, -3.09, 12.01], [-4.09, 4.48, 12.01], [-5.07, -2.93, 12.83], [-0.0, 0.0, 13.39], [-5.77, -1.54, 14.21], [-5.92, 4.55, 14.21], [-3.52, 5.77, 14.21], [-7.6, -1.46, 15.04], [-5.07, -2.93, 15.79], [-6.9, -2.85, 16.62], [-6.75, -0.16, 16.62], [-1.55, 3.01, 16.62], [-0.0, 0.0, 17.44], [-7.6, -1.46, 18.0], [-0.7, 1.39, 18.81], [-5.92, -1.3, 18.81], [-0.98, 4.3, 18.81], [-5.06, -2.92, 19.62], [-7.59, -4.38, 20.32], [-4.29, 4.46, 21.31], [-4.17, -1.64, 21.26], [-6.63, -2.84, 21.19], [-7.55, -1.56, 22.11], [-4.98, 5.85, 22.58], [-0.58, 4.39, 23.73], [-0.88, 1.62, 23.32], [-6.0, -1.55, 23.33], [-0.01, -0.01, 23.93], [-2.54, 4.39, 7.18], [-6.93, 0.05, 7.41], [-6.72, 2.76, 7.41], [-1.57, 5.97, 7.41], [-2.54, 7.31, 8.24], [-0.0, 5.85, 8.72], [-3.25, -0.06, 9.59], [-3.4, 5.99, 9.59], [-0.96, 7.23, 9.59], [-2.54, 4.39, 10.45], [-2.54, 7.32, 11.17], [-6.9, 3.0, 12.01], [-1.68, 5.69, 12.01], [-6.62, 0.09, 12.01], [-0.0, 5.85, 12.83], [-2.53, 4.39, 13.39], [-0.7, 7.24, 14.21], [-0.85, 4.55, 14.21], [-6.05, 1.38, 14.21], [-2.53, 7.32, 15.04], [-0.0, 5.85, 15.79], [-1.83, 5.93, 16.62], [-1.68, -0.16, 16.62], [-4.09, -1.38, 16.62], [-2.53, 4.39, 17.44], [-2.53, -1.46, 18.0], [-3.23, 5.78, 18.81], [-0.85, 7.48, 18.81], [-3.52, -0.09, 18.81], [-7.6, 1.45, 19.6], [-2.54, 4.39, 20.34], [-6.94, 0.04, 21.25], [-6.77, 2.77, 21.16], [-1.62, 5.88, 21.29], [-2.47, -1.35, 22.07], [-0.07, 5.78, 22.54], [-3.22, -0.04, 23.31], [-3.56, 6.02, 23.82], [-0.98, 7.21, 23.3], [-2.53, 4.37, 23.88], [-1.92, 7.5, 37.43], [-3.21, 0.93, 37.62], [-0.65, 5.28, 37.62], [-0.02, 4.2, 35.2], [-1.29, 6.39, 35.28], [-2.56, -0.18, 35.28], [-1.93, 7.5, 32.98], [-3.2, 0.91, 32.98], [-0.66, 5.3, 32.98], [-0.02, 4.21, 30.71], [-1.29, 6.4, 30.72], [-2.56, -0.18, 30.72], [-1.94, 7.49, 28.5], [-3.19, 0.91, 28.39], [-0.66, 5.3, 28.4], [-3.81, 6.37, 26.15], [-1.28, 6.47, 26.16], [-2.52, -0.2, 26.05], [-1.92, 3.11, 37.43], [-3.21, 5.32, 37.62], [-0.65, 0.89, 37.62], [-0.02, 8.59, 35.2], [-1.29, 2.0, 35.28], [-2.56, 4.21, 35.28], [-1.93, 3.11, 32.98], [-3.2, 5.3, 32.98], [-0.66, 0.91, 32.98], [-0.03, 8.6, 30.73], [-1.29, 2.01, 30.73], [-2.56, 4.2, 30.73], [-1.93, 3.11, 28.49], [-3.2, 5.32, 28.45], [-0.67, 0.93, 28.49], [-3.82, 2.03, 26.17], [-1.28, 1.99, 26.14], [-2.57, 4.2, 26.35], [-5.73, 5.3, 37.43], [-7.01, -1.26, 37.62], [-4.45, 3.09, 37.62], [-3.83, 2.01, 35.2], [-5.09, 4.2, 35.28], [-6.36, -2.38, 35.28], [-5.73, 5.3, 32.98], [-7.0, -1.28, 32.98], [-4.46, 3.1, 32.98], [-3.83, 2.01, 30.71], [-5.09, 4.2, 30.72], [-6.36, -2.38, 30.72], [-5.71, 5.31, 28.5], [-6.99, -1.29, 28.39], [-4.46, 3.1, 28.4], [-0.03, 8.6, 26.41], [-5.16, 4.22, 26.13], [-6.37, -2.41, 26.07], [-5.73, 0.91, 37.43], [-7.01, 3.13, 37.62], [-4.45, -1.3, 37.62], [-3.83, 6.4, 35.2], [-5.09, -0.19, 35.28], [-6.36, 2.01, 35.28], [-5.73, 0.91, 32.98], [-7.0, 3.11, 32.98], [-4.46, -1.29, 32.98], [-3.83, 6.4, 30.72], [-5.09, -0.19, 30.72], [-6.36, 2.01, 30.73], [-5.72, 0.9, 28.46], [-6.98, 3.09, 28.48], [-4.45, -1.29, 28.42], [-0.06, 4.22, 26.16], [-5.1, -0.2, 26.25], [-6.37, 2.04, 26.1]], "relaxed_positions_A": [[-5.07, -0.0, 7.18], [-1.86, 0.05, 7.41], [-1.65, 2.76, 7.41], [-4.1, 1.58, 7.41], [-5.07, 2.92, 8.24], [-2.54, 1.46, 8.72], [-5.79, 4.33, 9.59], [-5.93, 1.6, 9.59], [-3.49, 2.84, 9.59], [-5.07, -0.0, 10.45], [-5.07, 2.93, 11.17], [-1.83, 3.0, 12.01], [-4.22, 1.3, 12.01], [-1.55, 0.09, 12.01], [-2.53, 1.46, 12.83], [-5.07, 0.0, 13.39], [-3.23, 2.85, 14.21], [-3.39, 0.16, 14.21], [-0.98, 1.38, 14.21], [-5.07, 2.93, 15.04], [-2.53, 1.46, 15.79], [-4.37, 1.54, 16.62], [-4.22, 4.23, 16.62], [-6.62, 3.01, 16.62], [-5.07, 0.0, 17.44], [-5.07, 2.93, 18.0], [-5.77, 1.39, 18.81], [-3.39, 3.09, 18.81], [-6.05, 4.3, 18.81], [-2.55, 1.47, 19.63], [-5.07, 0.0, 20.42], [-1.82, 0.08, 21.19], [-1.68, 2.83, 21.28], [-4.09, 1.59, 21.23], [-5.14, 2.95, 22.09], [-2.54, 1.54, 22.55], [-5.77, 4.35, 23.31], [-5.98, 1.67, 23.33], [-3.52, 2.76, 23.58], [-5.05, 0.1, 23.91], [-0.0, -0.0, 7.18], [-4.39, 4.44, 7.41], [-4.19, -1.63, 7.41], [-6.64, -2.81, 7.41], [-0.0, 2.92, 8.24], [-5.07, 5.85, 8.72], [-0.72, 4.33, 9.59], [-0.86, 1.6, 9.59], [-6.03, -1.55, 9.59], [-0.0, 8.78, 10.45], [-0.0, 2.93, 11.17], [-4.37, -1.39, 12.01], [-6.75, -3.09, 12.01], [-4.09, 4.48, 12.01], [-5.07, -2.93, 12.83], [0.0, 0.0, 13.39], [-5.77, -1.54, 14.21], [-5.92, 4.55, 14.21], [-3.52, 5.77, 14.21], [-7.6, -1.46, 15.04], [-5.07, -2.93, 15.79], [-6.9, -2.85, 16.62], [-6.75, -0.16, 16.62], [-1.55, 3.01, 16.62], [0.0, 0.0, 17.44], [-7.6, -1.46, 18.0], [-0.7, 1.39, 18.81], [-5.92, -1.3, 18.81], [-0.98, 4.3, 18.81], [-5.06, -2.92, 19.66], [-7.59, -4.37, 20.37], [-4.3, 4.48, 21.28], [-4.17, -1.63, 21.27], [-6.62, -2.82, 21.22], [-7.56, -1.5, 22.13], [-5.01, 5.87, 22.59], [-0.59, 4.37, 23.61], [-0.87, 1.64, 23.35], [-5.99, -1.53, 23.36], [0.0, 0.01, 23.98], [-2.54, 4.39, 7.18], [-6.93, 0.05, 7.41], [-6.72, 2.76, 7.41], [-1.57, 5.97, 7.41], [-2.54, 7.31, 8.24], [-0.0, 5.85, 8.72], [-3.25, -0.06, 9.59], [-3.4, 5.99, 9.59], [-0.96, 7.23, 9.59], [-2.54, 4.39, 10.45], [-2.54, 7.32, 11.17], [-6.9, 3.0, 12.01], [-1.68, 5.69, 12.01], [-6.62, 0.09, 12.01], [0.0, 5.85, 12.83], [-2.53, 4.39, 13.39], [-0.7, 7.24, 14.21], [-0.85, 4.55, 14.21], [-6.05, 1.38, 14.21], [-2.53, 7.32, 15.04], [0.0, 5.85, 15.79], [-1.83, 5.93, 16.62], [-1.68, -0.16, 16.62], [-4.09, -1.38, 16.62], [-2.53, 4.39, 17.44], [-2.53, -1.46, 18.0], [-3.23, 5.78, 18.81], [-0.85, 7.48, 18.81], [-3.52, -0.09, 18.81], [-7.6, 1.46, 19.63], [-2.53, 4.4, 20.37], [-6.92, 0.06, 21.23], [-6.75, 2.78, 21.17], [-1.61, 5.91, 21.28], [-2.48, -1.37, 22.11], [-0.04, 5.83, 22.54], [-3.2, -0.02, 23.37], [-3.51, 6.05, 23.74], [-0.96, 7.22, 23.32], [-2.5, 4.39, 23.87], [-1.96, 7.45, 37.55], [-3.25, 0.88, 37.74], [-0.69, 5.23, 37.74], [-0.07, 4.16, 35.32], [-1.33, 6.35, 35.4], [-2.6, -0.23, 35.4], [-1.97, 7.45, 33.1], [-3.24, 0.86, 33.1], [-0.7, 5.25, 33.1], [-0.07, 4.15, 30.82], [-1.33, 6.35, 30.81], [-2.61, -0.23, 30.81], [-1.99, 7.44, 28.57], [-3.23, 0.86, 28.47], [-0.7, 5.25, 28.49], [-3.83, 6.32, 26.2], [-1.31, 6.43, 26.23], [-2.54, -0.26, 26.11], [-1.96, 3.06, 37.55], [-3.25, 5.27, 37.74], [-0.69, 0.84, 37.74], [-0.07, 8.55, 35.32], [-1.33, 1.95, 35.4], [-2.6, 4.16, 35.4], [-1.97, 3.06, 33.1], [-3.24, 5.25, 33.1], [-0.7, 0.86, 33.1], [-0.07, 8.54, 30.83], [-1.34, 1.96, 30.84], [-2.61, 4.16, 30.82], [-1.97, 3.06, 28.57], [-3.24, 5.27, 28.52], [-0.71, 0.88, 28.56], [-3.89, 1.95, 26.25], [-1.33, 1.94, 26.19], [-2.62, 4.12, 26.4], [-5.77, 5.25, 37.55], [-7.05, -1.31, 37.74], [-4.49, 3.04, 37.74], [-3.87, 1.96, 35.32], [-5.13, 4.15, 35.4], [-6.4, -2.43, 35.4], [-5.77, 5.25, 33.1], [-7.04, -1.33, 33.1], [-4.5, 3.06, 33.1], [-3.87, 1.96, 30.81], [-5.14, 4.15, 30.81], [-6.41, -2.43, 30.81], [-5.75, 5.26, 28.56], [-7.05, -1.33, 28.47], [-4.51, 3.04, 28.48], [-0.07, 8.57, 26.48], [-5.2, 4.17, 26.18], [-6.41, -2.48, 26.14], [-5.77, 0.86, 37.55], [-7.05, 3.08, 37.74], [-4.49, -1.35, 37.74], [-3.87, 6.35, 35.32], [-5.13, -0.24, 35.4], [-6.4, 1.97, 35.4], [-5.77, 0.86, 33.1], [-7.04, 3.06, 33.1], [-4.5, -1.33, 33.1], [-3.87, 6.35, 30.83], [-5.14, -0.24, 30.81], [-6.4, 1.96, 30.83], [-5.77, 0.85, 28.53], [-7.03, 3.05, 28.56], [-4.49, -1.35, 28.49], [-0.13, 4.16, 26.22], [-5.16, -0.24, 26.29], [-6.43, 2.0, 26.21]], "largest_force_eV_per_A": 0.055}, "run_times": ["structure search with the learned potential PET-MAD and D3 (192 atoms): 631 s on 16 vCPUs (AMD EPYC).", "r²SCAN+rVV10 potentials and edges of a bulk crystal in our DFT code (10 atoms): 10 s on 16 vCPUs (AMD EPYC).", "HSE06 band edges of a bulk crystal in our DFT code (10 atoms): 10 s on 16 vCPUs (AMD EPYC).", "r²SCAN+rVV10 relaxation of a slab in our DFT code, 3 runs (72 to 192 atoms): 58 to 950 s each on 16 vCPUs (AMD EPYC).", "r²SCAN+rVV10 single point of a slab in our DFT code, 3 runs (72 to 192 atoms): 35 to 311 s each on 16 vCPUs (AMD EPYC)."]}